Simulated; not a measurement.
{"material": "Fm-3m LaBi(100) on F-43m ZnSe(110)", "family": "metals on semiconductors and insulators", "design": {"substrate": "ZnSe", "film": "LaBi", "fit": 1}, "method": "One abrupt interface between two stoichiometric slabs in vacuum, at 0 K, with the film strained to the substrate. Indices are on the axes of each space group's standard setting. Each crystal was relaxed beforehand in r²SCAN+rVV10 in VASP. The learned potential PET-MAD ranked its faces and endings, and with D3 chose the arrangement, and but for magnetic metals and some other magnets set the film's thinning and inner displacements and each slab's far face, which DFT holds as they are. r²SCAN+rVV10 in our DFT code (PAW, 480 eV, dipole correction) relaxed up to 6 Å on each side of the interface, and the same atoms of each slab alone, for up to three pairs of endings. The values are those of the pair with the highest work of separation less the cost of its two cuts, which is the potential's less what the bare slabs gain in DFT. Band edges are those of the unstrained bulk crystals in HSE06, plus any spin–orbit shift from r²SCAN in VASP, lined up by the atoms' potentials in each slab's middle, and followed to the interface along any field there.", "check_against_measurements": {"summary": "The barriers were compared with published measurements on 249 pairs, whatever face was measured and with a pair's two barriers related by its measured gap, and were 0.45 eV off for electrons and 0.53 for holes (root mean square), with the largest misses on wide gaps. Their differences between two substrates under one metal beat predicting none, though for electrons only narrowly without the gaps of over 5 eV, but those between two metals on one substrate didn't: they were 0.44 eV off against 0.38, though 70% of those measured at 0.2 eV or more had the right sign. The works were compared with those of 62 pairs, mostly from liquid drops on ceramics or glass and then raised by 28% (the median by which the solid metals' calculated surface energies exceed their liquids' measured surface tensions), and were 0.76 J/m² too high on average, most of all on nitrides, SiC and diamond, and their differences were worse than predicting none (1.04 against 0.54 J/m²). The dipole is unchecked. Where two metals' barriers were calculated to differ by 0.65 eV or more, the measured difference was typically a third of that, so a ranking of metals is the calculation's, and may not hold in real contacts. The 25 electron barriers that were calculated at 0.6 eV or less, with 1.5 eV or more for holes, were 0.5 eV too low on average. About a fifth of the library was added after this comparison: most of its magnets, ordered alloys and semimetals, every crystal of over 24 atoms, and those with Pr, Nd or a noble gas. Eleven electron barriers with those metals, seven of them Cr's, were then 0.77 eV off, or 0.43 without Cr on BN, which was 2.2 eV too low. Three more were stopped unfinished.", "properties": {"electron barrier": {"bar": "missed, with an error in a change of substrate of 0.63 eV, against a bar of 0.40 and 1.31 for predicting no change", "least_change_taken_as_resolved": "0.65 eV"}, "hole barrier": {"bar": "missed, with an error in a change of substrate of 0.80 eV, against a bar of 0.40 and 1.71 for predicting no change", "least_change_taken_as_resolved": "0.8 eV"}}, "failed": {"a barrier's change between two metals on one substrate": "an error of 0.44 eV, against a bar of 0.40 and 0.38 for predicting no change", "work of separation": "an error in a change of 1.04 J/m², against a bar of 0.45 and 0.54 for predicting no change"}}, "known_limit": "Against measurements of liquid metals on crystals with a gap, this method's works of separation did worse than predicting no change. They are those of ideal, clean faces, and can be many times the measured ones, above all on diamond, SiC and nitrides. Our DFT code often warns that a k-mesh, which is shifted off Γ, lacks the crystal's symmetry. For 107 bulk crystals with that warning, the HSE06 gaps were within 0.1 eV of VASP's. Its effect on the slabs is untested.", "warnings": ["Nothing tests how far the two crystals would react in time, or whether this interface could be grown. Other faces, endings or oxygen contents can give very different values."], "caution": "Some of these results are doubtful; see the notes after them.", "substrate": {"formula": "ZnSe", "space_group": "F-43m", "lattice_lengths_A": [5.645, 5.645, 5.645], "face": "(110)", "cells_in_the_ending": 1, "outer_planes_before_relaxing": "ZnSe, ZnSe at 2.0 Å", "on_the_relaxed_bare_face": "each element's outermost atom lies at a depth of 0.0 Å for Se and 0.6 Å for Zn", "hse06_gap_eV": 2.34, "r2scan_rvv10_gap_without_spin_orbit_coupling_eV": 1.87, "spin_orbit_coupling_included": true, "bare_ionisation_energy_eV": 6.18, "bare_electron_affinity_eV": 3.84}, "film": {"formula": "LaBi", "space_group": "Fm-3m", "lattice_lengths_A": [6.63, 6.63, 6.63], "face": "(100)", "cells_in_the_ending": 1, "outer_planes_before_relaxing": "LaBi, LaBi at 3.3 Å", "on_the_relaxed_bare_face": "each element's outermost atom lies at a depth of 0.0 Å for Bi and 0.2 Å for La", "note": "The lattice lengths are the unstrained crystal's, and the bare levels the strained film's.", "bare_work_function_eV": 3.78}, "fit": "6 cells of LaBi(100) on 6 of ZnSe(110), with [011] along [1-1-1], in 135.2 Å² and 168 atoms; the film is strained by +4.3% and −1.7% in the plane and −0.1% along its normal", "values": {"electron_barrier_eV": 0.73, "hole_barrier_eV": 1.61, "work_of_separation_J_per_m2": 0.44, "shortest_distance_across_A": 2.81, "interface_dipole_eV": -0.79}, "standard_errors": {"electron_barrier_eV": 0.11, "hole_barrier_eV": 0.11, "interface_dipole_eV": 0.11}, "definitions": {"electron_barrier_eV": "The substrate's conduction edge less the Fermi level.", "hole_barrier_eV": "The Fermi level less the substrate's valence edge.", "work_of_separation_J_per_m2": "The energy to part the interface into two relaxed slabs, with the film still strained.", "shortest_distance_across_A": "The shortest distance between an atom of the substrate and one of the film.", "interface_dipole_eV": "How far joining raises the film's levels against the substrate's, from where a common vacuum level puts them.", "standard_errors": "Rough allowances for tied endings, a field in a slab, charge in r²SCAN's bands or a semimetal's gap on the k-mesh. They aren't statistical, and leave out the method's own error."}, "search": ["the learned potential PET-MAD, with D3's dispersion, relaxed 32 placings, and has a work of separation of 0.52 J/m² for this one", "ZnSe ends, before relaxing and in one cell of its face, in ZnSe, ZnSe at 2.0 Å", "LaBi ends, before relaxing and in one cell of its face, in LaBi, LaBi at 3.3 Å"], "other_endings": [], "bonding": "shortest distance across 2.81 Å (Bi–Zn, the film's atom first); contacts within 1.17 times their covalent radii and 0.7 Å of both atoms' shortest: Bi–Zn 3.7 per nm² at 2.81–3.06 Å, La–Se 4.4 per nm² at 3.00–3.39 Å, La–Zn 2.2 per nm² at 3.37–3.51 Å", "structure": {"cell_A": [[7.983, 5.645, 0.0], [-7.983, 11.289, 0.0], [0.0, 0.0, 44.8]], "symbols": "Zn Se Zn Se Zn Se Zn Se Zn Se Zn Se Zn Se Zn Se Zn Se Zn Se Zn Se Zn Se Zn Se Zn Se Zn Se Zn Se Zn Se Zn Se Zn Se Zn Se Zn Se Zn Se Zn Se Zn Se Zn Se Zn Se Zn Se Zn Se Zn Se Zn Se Zn Se Zn Se Zn Se Zn Se Zn Se Zn Se Zn Se Zn Se Zn Se Zn Se Zn Se Zn Se Zn Se Zn Se Zn Se Zn Se Zn Se Zn Se Zn Se Zn Se Zn Se Zn Se Zn Se Zn Se Zn Se Zn Se Zn Se Zn Se Zn Se Zn Se La Bi La Bi La Bi La Bi La Bi La Bi La Bi La Bi La Bi La Bi La Bi La Bi La Bi La Bi La Bi La Bi La Bi La Bi La Bi La Bi La Bi La Bi La Bi La Bi", "substrate_atoms": 120, "positions_from_the_learned_potential_A": [[-2.0, 8.88, 7.71], [-0.0, 10.0, 7.07], [3.99, 11.28, 9.14], [-2.0, 7.05, 9.24], [-1.99, 8.48, 11.24], [-3.99, 9.9, 11.2], [-3.99, 5.64, 13.21], [-2.0, 7.06, 13.21], [-2.0, 8.47, 15.21], [-3.99, 9.88, 15.21], [-3.99, 5.64, 17.2], [-2.0, 7.06, 17.2], [-2.0, 8.47, 19.2], [-3.99, 9.88, 19.2], [4.01, 11.22, 21.25], [-2.03, 7.05, 21.18], [-1.99, 8.55, 23.08], [-4.07, 9.86, 23.19], [-3.94, 5.94, 25.36], [-1.87, 7.33, 25.19], [-2.0, 14.53, 7.71], [-0.0, 15.65, 7.07], [-3.99, 11.28, 9.14], [-2.0, 12.7, 9.24], [-1.99, 14.12, 11.24], [3.99, 4.25, 11.2], [-3.99, 11.29, 13.21], [-2.0, 12.7, 13.21], [-2.0, 14.11, 15.21], [3.99, 4.23, 15.21], [-3.99, 11.29, 17.2], [-2.0, 12.7, 17.2], [-2.0, 14.11, 19.2], [3.99, 4.23, 19.2], [-4.0, 11.28, 21.18], [-2.01, 12.7, 21.25], [-2.01, 13.98, 23.32], [4.06, 4.23, 23.23], [-4.44, 11.21, 25.2], [-2.07, 12.21, 25.29], [1.99, 3.24, 7.71], [3.99, 4.36, 7.07], [0.0, 16.92, 9.14], [-5.99, 12.7, 9.24], [2.0, 2.83, 11.24], [0.0, 4.25, 11.2], [0.0, 0.0, 13.21], [2.0, 1.41, 13.21], [2.0, 2.82, 15.21], [0.0, 4.23, 15.21], [0.0, 0.0, 17.2], [2.0, 1.41, 17.2], [2.0, 2.82, 19.2], [0.0, 4.23, 19.2], [-0.05, 16.89, 21.21], [-6.02, 12.65, 21.14], [2.05, 2.96, 22.92], [-0.05, 4.21, 23.05], [-7.68, 11.35, 25.16], [2.0, 1.76, 24.97], [1.99, 8.88, 7.71], [3.99, 10.0, 7.07], [0.0, 5.63, 9.14], [2.0, 7.05, 9.24], [2.0, 8.48, 11.24], [0.0, 9.9, 11.2], [0.0, 5.64, 13.21], [2.0, 7.06, 13.21], [2.0, 8.47, 15.21], [-0.0, 9.88, 15.21], [0.0, 5.64, 17.2], [2.0, 7.06, 17.2], [2.0, 8.47, 19.2], [-0.0, 9.88, 19.2], [-0.01, 5.7, 21.1], [2.04, 7.05, 21.2], [2.05, 8.53, 23.13], [0.02, 9.88, 23.11], [0.03, 6.09, 24.43], [2.02, 7.16, 25.15], [-5.99, 8.88, 7.71], [-3.99, 10.0, 7.07], [0.0, 11.28, 9.14], [2.0, 12.7, 9.24], [-5.99, 8.48, 11.24], [0.0, 15.54, 11.2], [0.0, 11.29, 13.21], [2.0, 12.7, 13.21], [2.0, 14.11, 15.21], [0.0, 15.52, 15.21], [0.0, 11.29, 17.2], [2.0, 12.7, 17.2], [2.0, 14.11, 19.2], [0.0, 15.52, 19.2], [-0.0, 11.32, 21.15], [2.02, 12.66, 21.15], [1.93, 14.09, 23.07], [-0.05, 15.49, 23.26], [0.16, 10.88, 25.31], [1.87, 12.66, 25.01], [-2.0, 3.24, 7.71], [-0.0, 4.36, 7.07], [3.99, 5.63, 9.14], [5.99, 7.05, 9.24], [-1.99, 2.83, 11.24], [3.99, 9.9, 11.2], [3.99, 5.64, 13.21], [5.99, 7.06, 13.21], [5.99, 8.47, 15.21], [3.99, 9.88, 15.21], [3.99, 5.64, 17.2], [5.99, 7.06, 17.2], [-2.0, 2.82, 19.2], [3.99, 9.88, 19.2], [4.04, 5.63, 21.2], [5.99, 7.08, 21.24], [5.94, 8.39, 23.3], [4.05, 9.94, 23.41], [3.88, 5.54, 25.29], [5.96, 6.9, 25.28], [-3.38, 6.56, 37.58], [-2.71, 9.85, 37.73], [1.28, 12.67, 34.45], [-3.38, 6.55, 34.38], [-3.38, 6.54, 31.16], [1.27, 12.71, 31.16], [1.34, 12.75, 27.89], [-3.48, 6.3, 28.05], [-0.72, 2.79, 37.58], [-0.05, 6.09, 37.73], [3.94, 8.9, 34.45], [-0.71, 2.79, 34.38], [-0.73, 2.82, 31.13], [3.92, 8.88, 31.0], [4.02, 8.74, 27.54], [-0.65, 3.11, 27.98], [-6.04, 10.32, 37.58], [2.61, 2.32, 37.73], [6.61, 5.14, 34.45], [-6.04, 10.31, 34.38], [-6.03, 10.34, 31.07], [6.62, 5.1, 31.1], [6.55, 5.39, 27.89], [-6.03, 10.34, 27.47], [0.61, 9.38, 37.58], [1.28, 12.67, 37.73], [-2.71, 9.85, 34.45], [0.62, 9.37, 34.38], [0.62, 9.42, 31.07], [-2.73, 9.83, 30.97], [-2.64, 9.76, 27.67], [0.61, 9.6, 27.75], [3.27, 5.62, 37.58], [3.94, 8.91, 37.73], [-0.05, 6.08, 34.45], [3.28, 5.61, 34.38], [3.28, 5.63, 31.15], [-0.04, 6.15, 31.08], [-0.05, 6.26, 27.77], [3.3, 5.47, 27.98], [-2.05, 13.14, 37.58], [6.6, 5.14, 37.73], [2.61, 2.32, 34.45], [-2.05, 13.14, 34.38], [-2.06, 13.08, 31.16], [2.62, 2.3, 31.14], [2.48, 2.39, 27.87], [-2.07, 13.34, 27.84]], "relaxed_positions_A": [[-2.0, 8.88, 7.71], [-0.0, 10.0, 7.07], [3.99, 11.28, 9.14], [-2.0, 7.05, 9.24], [-1.99, 8.48, 11.24], [-3.99, 9.9, 11.2], [-3.99, 5.64, 13.21], [-2.0, 7.06, 13.21], [-2.0, 8.47, 15.21], [-3.99, 9.88, 15.21], [-3.99, 5.64, 17.2], [-2.0, 7.06, 17.2], [-2.0, 8.47, 19.2], [-3.99, 9.88, 19.2], [4.01, 11.21, 21.29], [-2.02, 7.07, 21.18], [-1.96, 8.59, 23.08], [-4.11, 9.8, 23.14], [-3.92, 6.13, 25.38], [-1.79, 7.34, 25.14], [-2.0, 14.53, 7.71], [-0.0, 15.65, 7.07], [-3.99, 11.28, 9.14], [-2.0, 12.7, 9.24], [-1.99, 14.12, 11.24], [3.99, 4.25, 11.2], [-3.99, 11.29, 13.21], [-2.0, 12.7, 13.21], [-2.0, 14.11, 15.21], [3.99, 4.23, 15.21], [-3.99, 11.29, 17.2], [-2.0, 12.7, 17.2], [-2.0, 14.11, 19.2], [3.99, 4.23, 19.2], [-3.99, 11.29, 21.19], [-2.02, 12.73, 21.23], [-2.03, 13.94, 23.4], [4.09, 4.26, 23.28], [-4.42, 11.31, 25.03], [-2.1, 12.12, 25.13], [1.99, 3.24, 7.71], [3.99, 4.36, 7.07], [0.0, 16.92, 9.14], [-5.99, 12.7, 9.24], [2.0, 2.83, 11.24], [0.0, 4.25, 11.2], [0.0, 0.0, 13.21], [2.0, 1.41, 13.21], [2.0, 2.82, 15.21], [0.0, 4.23, 15.21], [0.0, 0.0, 17.2], [2.0, 1.41, 17.2], [2.0, 2.82, 19.2], [0.0, 4.23, 19.2], [-0.05, 16.9, 21.25], [-6.01, 12.66, 21.15], [2.08, 2.97, 22.96], [-0.04, 4.18, 23.0], [-7.69, 11.42, 25.15], [2.0, 1.83, 25.04], [1.99, 8.88, 7.71], [3.99, 10.0, 7.07], [0.0, 5.63, 9.14], [2.0, 7.05, 9.24], [2.0, 8.48, 11.24], [0.0, 9.9, 11.2], [0.0, 5.64, 13.21], [2.0, 7.06, 13.21], [2.0, 8.47, 15.21], [0.0, 9.88, 15.21], [0.0, 5.64, 17.2], [2.0, 7.06, 17.2], [2.0, 8.47, 19.2], [0.0, 9.88, 19.2], [-0.0, 5.72, 21.1], [2.05, 7.05, 21.19], [2.07, 8.53, 23.15], [0.08, 9.89, 23.09], [0.05, 6.06, 24.37], [1.97, 7.18, 25.17], [-5.99, 8.88, 7.71], [-3.99, 10.0, 7.07], [0.0, 11.28, 9.14], [2.0, 12.7, 9.24], [-5.99, 8.48, 11.24], [0.0, 15.54, 11.2], [0.0, 11.29, 13.21], [2.0, 12.7, 13.21], [2.0, 14.11, 15.21], [0.0, 15.52, 15.21], [0.0, 11.29, 17.2], [2.0, 12.7, 17.2], [2.0, 14.11, 19.2], [0.0, 15.52, 19.2], [-0.02, 11.34, 21.16], [2.01, 12.64, 21.12], [1.88, 14.07, 23.05], [-0.07, 15.5, 23.28], [0.13, 10.98, 25.28], [1.85, 12.74, 25.06], [-2.0, 3.24, 7.71], [-0.0, 4.36, 7.07], [3.99, 5.63, 9.14], [5.99, 7.05, 9.24], [-1.99, 2.83, 11.24], [3.99, 9.9, 11.2], [3.99, 5.64, 13.21], [5.99, 7.06, 13.21], [5.99, 8.47, 15.21], [3.99, 9.88, 15.21], [3.99, 5.64, 17.2], [5.99, 7.06, 17.2], [-2.0, 2.82, 19.2], [3.99, 9.88, 19.2], [4.05, 5.62, 21.22], [5.99, 7.09, 21.23], [5.94, 8.41, 23.3], [4.05, 9.97, 23.45], [3.93, 5.69, 25.32], [6.04, 6.96, 25.29], [-3.33, 7.04, 37.7], [-2.66, 10.33, 37.85], [1.33, 13.15, 34.58], [-3.33, 7.03, 34.5], [-3.33, 7.01, 31.24], [1.34, 13.15, 31.29], [1.28, 13.14, 27.98], [-3.46, 6.8, 28.08], [-0.67, 3.27, 37.7], [-0.0, 6.57, 37.85], [3.99, 9.39, 34.58], [-0.67, 3.27, 34.5], [-0.65, 3.28, 31.22], [3.97, 9.34, 31.2], [4.08, 9.21, 27.9], [-0.58, 3.42, 27.98], [-5.99, 10.8, 37.7], [2.66, 2.8, 37.85], [6.65, 5.62, 34.58], [-5.99, 10.8, 34.5], [-5.98, 10.78, 31.21], [6.69, 5.64, 31.3], [6.59, 5.68, 28.07], [-5.99, 10.68, 27.58], [0.66, 9.86, 37.7], [1.33, 13.15, 37.85], [-2.66, 10.33, 34.58], [0.66, 9.85, 34.5], [0.65, 9.86, 31.19], [-2.68, 10.31, 31.13], [-2.53, 10.46, 27.77], [0.68, 9.87, 27.8], [3.32, 6.1, 37.7], [3.99, 9.39, 37.85], [0.0, 6.56, 34.58], [3.32, 6.09, 34.5], [3.31, 6.07, 31.28], [0.01, 6.6, 31.21], [-0.04, 6.59, 27.84], [3.32, 5.91, 28.09], [-2.0, 13.62, 37.7], [6.65, 5.63, 37.85], [2.66, 2.8, 34.58], [-2.0, 13.62, 34.5], [-2.0, 13.6, 31.27], [2.65, 2.75, 31.27], [2.65, 2.77, 27.95], [-1.98, 13.82, 28.08]], "largest_force_eV_per_A": 0.074}, "notes_on_the_results": {"warnings": ["LaBi has few states at its Fermi level, which its faces, strain or doping can therefore move, and it's calculated without spin–orbit coupling. On this k-mesh its slab shows a gap of 0.22 eV, within which that level is unsure, and the standard errors allow half of it."]}, "run_times": ["structure search with the learned potential PET-MAD and D3 (168 atoms): 155 s on 16 vCPUs (Intel Xeon).", "r²SCAN+rVV10 potentials and edges of a bulk crystal in our DFT code (2 atoms): 5 s on 16 vCPUs (Intel Xeon).", "HSE06 band edges of a bulk crystal in our DFT code (2 atoms): 6 s on 16 vCPUs (AMD EPYC).", "r²SCAN+rVV10 relaxation of a slab in our DFT code, 3 runs (48 to 168 atoms): 78 to 1,568 s each on 16 vCPUs (AMD EPYC).", "r²SCAN+rVV10 single point of a slab in our DFT code (168 atoms): 303 s on 60 vCPUs (AMD EPYC).", "r²SCAN+rVV10 single point of a slab in our DFT code, 2 runs (48 to 120 atoms): 128 to 320 s each on 16 vCPUs (AMD EPYC)."]}